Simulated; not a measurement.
{"formula": "Sr3Pt2O6", "space_group": "C2/c", "property": "elastic stiffness", "method": {"name": "r²SCAN, from the stresses under strains of about 1% with the atoms relaxed, at 0 K", "program": "dft", "known_error": "In our tests of r²SCAN on semiconductors and insulators without moments, the bulk modulus was typically 6% from the measured one (167 crystals), and the shear modulus 4%, mostly too high (57)."}, "notes": ["The constants are the independent ones, in Voigt's notation, with x along a and y in the plane of a and b.", "The first three moduli are a polycrystal's, as Hill's means of Reuss's and Voigt's bounds, and they give the sound speeds and the Debye temperature. The hydrostatic bulk modulus is a single crystal's, in the limit of zero pressure. The minimum conductivity is Cahill's estimate of what vibrations alone would carry in the same solid fully disordered, at high temperature, and isn't the crystal's.", "An elastically stable crystal can still have unstable vibrations.", "The values leave out spin–orbit coupling.", "The remaining notes are on the crystal's structure and ground state.", "In our tests on compounds of Rh, Ir, Pd, Pt or Au with oxygen or a halogen, the gap in r²SCAN was typically 30 to 50% narrower than HSE06's, which may itself be too wide."], "values": {"bulk_modulus_GPa": 109, "shear_modulus_GPa": 48.0, "young_modulus_GPa": 126, "poisson_ratio": 0.31, "elastically_stable": true, "elastic_constants_GPa": {"C11": 166, "C12": 87.8, "C13": 88.4, "C22": 150, "C23": 63.1, "C33": 191, "C44": 49.2, "C55": 60.8, "C66": 47.7, "C15": -13.8, "C25": -3.3, "C35": 4.4, "C46": 3.3}, "density_g_per_cm3": 7.83, "hydrostatic_bulk_modulus_GPa": 108, "bulk_modulus_bounds_GPa": [108, 110], "shear_modulus_bounds_GPa": [46.6, 49.5], "universal_anisotropy_index": 0.32, "bulk_over_shear_modulus": 2.26, "young_moduli_along_x_y_z_GPa": [95.8, 102, 140], "linear_compressibilities_along_x_y_z_per_TPa": [2.45, 4.09, 2.73], "longitudinal_sound_speed_km_per_s": 4.7, "transverse_sound_speed_km_per_s": 2.48, "mean_sound_speed_km_per_s": 2.77, "debye_temperature_K": 339, "minimum_lattice_thermal_conductivity_W_per_m_K": 0.91}, "structure": {"cell": {"a": 9.511, "b": 9.869, "c": 6.77, "beta": 90.96}, "sites": [["Sr", "4e", 0, 0.5913, 0.25], ["Sr", "8f", 0.1826, 0.075, 0.6258], ["Pt", "4c", 0.25, 0.25, 0], ["Pt", "4e", 0, 0.1804, 0.25], ["O", "8f", 0.054, 0.1737, 0.9585], ["O", "8f", 0.1574, 0.4324, 0.0636], ["O", "8f", 0.2148, 0.1849, 0.28]], "relaxed_in": "r²SCAN", "starting_structure": "a guess, made by putting other elements into another crystal's structure, and relaxing or resizing it with learned potentials"}, "ground_state": {"method": "r²SCAN", "program": "dft", "energy_above_hull_meV_per_atom": 0, "magnetic_order": "none"}, "run_times": {"this_property": ["r²SCAN relaxation in a fixed cell for the elastic constants, 9 runs (22 atoms, 54 k-points): from 9 s (1 step) to 35 s (5 steps) on 16 vCPUs, summing to 2.9 min."]}}